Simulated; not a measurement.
{"reaction": "Rh(CH2CHCH2)(CO) + HF → RhH(CH2CHCH2)F(CO)", "what": "Oxidative addition in the gas: the metal inserts into the F–H bond of HF.", "abbreviations": {"CH2CHCH2": "allyl"}, "about": "One reaction of two uncharged molecules in the gas. The first is a precursor for atomic layer or chemical vapour deposition, a fragment of one or the product of its earlier exchanges, and the other a co-reactant, etchant, by-product or radical that it may meet. Such reactions run where doses overlap, and are only analogues of those on a surface. The reaction was listed by rule, so the same pair may react faster in another way, and its molecules may never have been made. Each is taken as a monomer, though some, such as BH3 and many of Al's, dimerise. Formulas show which atoms are joined, and no multiple bonds.", "method": {"program": "PySCF 2.15.1, in Gaussian basis sets with density fitting. Elements beyond Kr have scalar-relativistic core potentials, and lighter ones no relativity.", "search": "The learned potential OrbMol-v2 searched each molecule's shapes, conformers and spins. It sought the path from random guesses with the bonds half made, and by drawing the free molecules together, and followed each saddle down on both sides. Isomers of one complex are taken to interconvert freely.", "structures": "The lowest few forms of each molecule and the lowest path's saddles were relaxed in ωB97X-D3(BJ), in def2-TZVP with def2-SVP on C and H. So were that path's intermediates, and the reactants' complex and the deepest one where the potential binds them by over 34 kJ/mol, in one whole spin. That functional also gave the harmonic vibrations (by finite differences), the dipoles, the Mayer bond orders and the Hirshfeld charges, whose free atoms are spherical, spin-restricted Hartree–Fock ones.", "energies": "Single points on those structures in def2-TZVPD, with no counterpoise correction. ωB97M-V is the main method, and each molecule has the spin that is lowest in it. Open shells are unrestricted, and so is a singlet saddle, pair's complex or molecule with a partly filled d shell, where ωB97X-D3(BJ) finds that lower. Those states were tested for stability only in that functional, from which the others start. The d⁰ molecules of Cr, Ru and Os were tested too, unless a doubt says otherwise, but are taken as open shells only where all four functionals prefer that by 8 kJ/mol or more, since exact exchange favours it. Other singlet molecules are restricted and untested. r²SCAN has no exact exchange, and usually puts barriers too low. Spin–orbit coupling is left out, but for the levels of free O, OH and halogen atoms, which are from separate first-order PBE0 runs in our DFT code.", "CCSD(T)": "On restricted Hartree–Fock orbitals with a frozen core, in def2-TZVPP, plus MP2's change on going to def2-QZVPP. It isn't extrapolated to a complete basis. Transition metals' outer s and p shells, and the d shells of Ga to Br and In to I, are correlated in these valence bases with no counterpoise correction, which overbinds their saddles and complexes (by up to 26 kJ/mol, or 39%, in a few tests in MP2).", "thermal_terms": "Ideal gases at 1 bar, of rigid rotors with unscaled harmonic vibrations, each in one conformer. The entropy of modes under about 100 cm⁻¹ is damped by Grimme's formula. All the methods share these terms.", "rates": "Transition-state theory from the free reactants over each saddle, with Eckart's tunnelling. That is in series with their meeting, as hard spheres 5 Å across, and with the products' parting, by detailed balance with such a meeting (or for a single product, with its falling apart at kT/h). They're forward rates, in the limit of high pressure, with any complex in a steady state. An error of 10 kJ/mol changes one eightfold at 300 °C. The shared entropies' error can be tenfold too, and isn't in the spread."}, "known_errors": ["Against measurements on small molecules, ωB97M-V missed three of our five marks. Its reaction enthalpies are off by 7 kJ/mol on average (8%) in 27 cases with no transition metal, which passed, and by 20 (24%) in 14 with one, which missed. Its 16 rates of abstraction are off threefold on average, which passed. Its 12 other rates are off twentyfold, and their changes between like cases by 106%, which missed. The worst are its only two of transition metals: Ti(NMe2)4 with NH3 is ten million times too slow, for no known reason, and Fe(CO)4 with H2, which changes spin, 20,000 times too fast. Its 20 activation energies are off by 7 kJ/mol (42%), which missed. In that order CCSD(T), which lacks that Ti case, is off by 6%, 16%, elevenfold, eightfold and 21%. Four more cases have no calculated rate. Nearly all the rates are of silanes and germanes, and none is of Mo, W, Ru, Rh or Ir, nor of an exchange between centres, a silylation, an addition to an oxo or a transfer of O.", "In 47 random cases with a rate, most of them small, a separate search from other random starts gave one over ten times higher in 1 (2%), by 300,000 times, and over ten times lower in 2.", "DFT refines only the potential's lowest saddle for a stage, unless that fails. "], "molecules": {"Rh(CH2CHCH2)(CO)": {"spin": "singlet", "charges_e": ["Rh +0.19"], "dipole_D": 1.87, "symmetry_number": 1}, "HF": {"spin": "singlet", "reacting_bonds": ["F–H 0.93 Å, order 0.97"], "charges_e": ["F -0.22"], "dipole_D": 1.9, "symmetry_number": 1}, "RhH(CH2CHCH2)F(CO)": {"spin": "singlet", "reacting_bonds": ["Rh–F 1.98 Å, order 0.62", "Rh–H 1.49 Å, order 0.95"], "charges_e": ["Rh +0.40"], "dipole_D": 5.01, "symmetry_number": 1}}, "the_parted_bond_in_the_product": "F–H 2.70 Å, order 0.00", "reaction_enthalpy_at_298_K_kJ_mol": {"ωB97M-V": -18.1, "PW6B95-D3(BJ)": -6.1, "PBE0-D3(BJ)": -9.8, "r²SCAN-D4": -42.6, "CCSD(T)": -10.8, "range": "36.5 kJ/mol, 209% of their mean size", "signs": "agree"}, "of_which_zero_point_kJ_mol": 4.1, "reaction_entropy_at_298_K_J_mol_K": -138.0, "ωB97M-V_reaction_free_energy_at_1_bar_kJ_mol": {"100 °C": 33.6, "200 °C": 47.5, "300 °C": 61.4, "400 °C": 75.2}, "paths": [{"whole_spin": "singlet", "tries": 264, "path": "The lowest found. A lower one may exist.", "stages": [{"saddle_between": "the reactants' complex and the product, by descents in DFT", "imaginary_mode_cm-1": "988i", "enthalpy_over_the_free_reactants_at_298_K_kJ_mol": {"ωB97M-V": 35.8, "PW6B95-D3(BJ)": 41.1, "PBE0-D3(BJ)": 35.8, "r²SCAN-D4": 2.5, "CCSD(T)": 39.3, "range": "38.6 kJ/mol, 125% of their mean size", "signs": "agree"}, "of_which_zero_point_kJ_mol": -1.5, "entropy_at_298_K_J_mol_K": -141.9, "parting": ["F–H 1.44 Å, order 0.28"], "forming": ["Rh–F 2.08 Å, order 0.40", "Rh–H 1.54 Å, order 0.70"], "charge_on_the_first_reactants_atoms_e": 0.28, "structure_Å": "Rh 0.00 0.00 0.00; C 1.43 -1.57 -0.46; H 1.19 -2.25 0.36; H 2.49 -1.33 -0.59; C 0.54 -1.41 -1.53; H 0.89 -0.97 -2.47; C -0.86 -1.45 -1.25; H -1.23 -2.20 -0.54; H -1.57 -1.18 -2.03; C -1.50 1.18 0.14; O -2.40 1.87 0.16; F 1.32 1.28 0.97; H 0.88 1.20 -0.40"}], "lowest_complexes_found": [{"what": "the reactants' complex", "enthalpy_over_the_free_reactants_at_298_K_kJ_mol": {"ωB97M-V": -31.4, "PW6B95-D3(BJ)": -27.1, "PBE0-D3(BJ)": -28.1, "r²SCAN-D4": -39.2, "range": "12.1 kJ/mol, 38% of their mean size", "signs": "agree"}, "entropy_at_298_K_J_mol_K": -114.4, "parting": ["F–H 0.93 Å, order 0.93"], "forming": ["Rh–F 2.36 Å, order 0.15", "Rh–H 2.71 Å, order 0.00"], "charge_on_the_first_reactants_atoms_e": -0.12}]}], "rates": {"°C": [100, 200, 300, 400], "log10_rate_constant_cm3_per_molecule_and_s": {"ωB97M-V": [-18.5, -17.4, -16.6, -16.1], "PW6B95-D3(BJ)": [-19.3, -18.0, -17.1, -16.5], "PBE0-D3(BJ)": [-18.5, -17.4, -16.6, -16.1], "r²SCAN-D4": [-14.0, -13.8, -13.6, -13.5], "CCSD(T)": [-19.0, -17.8, -17.0, -16.3], "range": [5.3, 4.2, 3.5, 3.0]}, "ωB97M-V_log10_chance_per_collision": [-9.3, -8.2, -7.4, -6.9], "ωB97M-V_limited_at_300_°C_by": "a saddle", "ωB97M-V_tunnelling_factor_at_the_highest_saddle": [2.0, 1.5, 1.3, 1.2]}, "doubts": ["A single product has to lose its energy in collisions, so at a reactor's low pressure the rate can be far lower, or the product may fall apart in another way."], "run_times": ["search over shapes, conformers and spins, with the learned potential OrbMol-v2, 3 runs (2 to 13 atoms): 12 to 58 s each on 4 vCPUs (AMD EPYC, Intel Xeon).", "ωB97X-D3(BJ) relaxations and vibrations, and single points in four functionals, in PySCF, 2 runs (11 to 13 atoms): 436 to 965 s each on 8 vCPUs (AMD EPYC).", "ωB97X-D3(BJ) relaxations and vibrations, and single points in four functionals, in PySCF (2 atoms): 10 s on 4 vCPUs (AMD EPYC).", "search for a reaction's path, with the learned potential OrbMol-v2, 2 runs (13 atoms): 332 to 525 s each on 16 vCPUs (AMD EPYC).", "ωB97X-D3(BJ) saddle search and vibrations, and single points in four functionals, in PySCF (13 atoms): 1,218 s on 8 vCPUs (AMD EPYC).", "ωB97X-D3(BJ) relaxation of a complex, its vibrations, and single points in four functionals, in PySCF (13 atoms): 844 s on 8 vCPUs (AMD EPYC).", "CCSD(T) in a triple-zeta basis, and MP2 in that and a quadruple-zeta one, in PySCF, 3 runs (11 to 13 atoms): 1,100 to 1,482 s each on 16 vCPUs (AMD EPYC, Intel Xeon).", "CCSD(T) in a triple-zeta basis, and MP2 in that and a quadruple-zeta one, in PySCF (2 atoms): 4 s on 4 vCPUs (AMD EPYC)."]}